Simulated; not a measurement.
{"formula": "Ba3CaGe2O6", "space_group": "P-3m1", "property": "lattice thermal conductivity", "of": {"temperature_K": 300}, "method": {"name": "harmonic phonons by finite displacements in r²SCAN", "program": "Our DFT code for the forces and phonopy 4.13 for the interpolation, with our own scripts for the force constants and sums", "known_error": "In our tests of r²SCAN, 11 of 136 crystals with a measured structure had an imaginary mode, and in 7 crystals whose lowest mode was at 20i to 73i cm⁻¹, VASP's lay within 9 cm⁻¹ of it."}, "notes": ["The remaining notes are on the crystal's structure and ground state.", "The gap in r²SCAN is typically 20 to 30% too narrow, by our tests."], "caution": "Some of these results are doubtful; see the notes after them.", "structure": {"cell": {"a": 5.935, "c": 6.988}, "sites": [["Ba", "1a", 0, 0, 0], ["Ba", "2d", "1/3", "2/3", 0.357], ["Ca", "1b", 0, 0, 0.5], ["Ge", "2d", "1/3", "2/3", 0.8306], ["O", "6i", 0.1782, 0.8218, 0.6976]], "relaxed_in": "r²SCAN", "starting_structure": "a guess, made by putting other elements into another crystal's structure, and relaxing or resizing it with learned potentials"}, "values": {"conductivity_W_per_m_K": null}, "ground_state": {"method": "r²SCAN", "program": "our DFT code", "energy_above_hull_meV_per_atom": 0, "magnetic_order": "none"}, "notes_on_the_results": {"notes": ["No conductivity was calculated, since the Boltzmann equation needs every phonon to be real.", "There are imaginary modes at 2 of the 4 wavevectors that were calculated. The lowest calculated mode is 27i cm⁻¹ at A. It has 100% of its kinetic energy on O, and moves the atoms mostly perpendicular to c. O moves furthest. So the crystal would distort at 0 K, unless zero-point motion prevents it. Heat can make such a structure stable, which harmonic phonons can't show."]}, "run_times": {"this_property": ["Our DFT code, r²SCAN single point (12 atoms, 144 k-points): 15 s on 4 vCPUs (AMD EPYC).", "Our DFT code, r²SCAN single point, 41 runs: from 8 s (12 atoms, 144 k-points) to 32 s (24 atoms, 72 k-points) on 16 vCPUs (AMD EPYC), summing to 13 min.", "Our DFT code, r²SCAN DFPT permittivity and Born charges with their ground state (12 atoms, 100 k-points, further k-points of its own for the field's response): 12 s on 16 vCPUs (AMD EPYC).", "phonopy, phonon spectrum and thermal properties from given force constants (12 atoms): 3 s on 4 vCPUs (AMD EPYC).", "phonopy, phonon density of states from given force constants (12 atoms): 3 s on 4 vCPUs (AMD EPYC).", "Together these used 3.6 vCPU-hours."]}}